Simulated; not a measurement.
{"formula": "La2Ni4In3", "space_group": "Cmce", "property": "plasma frequency and Fermi velocity", "method": {"name": "r²SCAN", "program": "The DFT code and BoltzTraP2 26.3.1", "known_error": "In our tests on 28 metals, its plasma frequencies missed the measured ones by 13% in the median and were mostly too high, most of all in the magnets Fe and FeSn, at 1.7 and 2.6 times the measured."}, "notes": ["BoltzTraP2 interpolated the bands from 1845 irreducible k-points. The sums over the Fermi surface are at 300 K, without spin–orbit coupling. The plasma frequency is Drude's, unscreened. All electrons are taken to have one mean free path λ, which isn't calculated. Correlations that make electrons heavier are left out."], "values": {"plasma_frequency_eV": 2.86, "rms_fermi_velocity_1e5_m_per_s": 3.04, "resistivity_times_mean_free_path_1e-16_ohm_m2": 19.9, "lowest_plasma_frequency_eV": 2.17, "highest_plasma_frequency_eV": 3.2, "resistivity_times_mean_free_path_along_best_axis_1e-16_ohm_m2": 16.5, "resistivity_times_mean_free_path_along_worst_axis_1e-16_ohm_m2": 33.5}, "structure": {"cell": {"a": 6.187, "b": 16.948, "c": 6.607}, "sites": [["La", "8f", 0, 0.1028, 0.4325], ["Ni", "8e", 0.25, 0.4176, 0.25], ["Ni", "8f", 0, 0.1592, 0.0015], ["In", "4a", 0, 0, 0], ["In", "8e", 0.25, 0.2589, 0.25]], "relaxed_in": "r²SCAN", "starting_structure": "a guess, made by putting other elements into a known structure and scaling its cell"}, "ground_state": {"method": "r²SCAN", "program": "dft", "energy_above_hull_meV_per_atom": 65, "magnetic_order": "none"}, "notes_on_the_results": {"notes": ["The plasma frequency is 3.20 eV along c, 3.09 along a and 2.17 along b, with a root mean square of 2.86. On their own k-mesh, these sums have 0.65 states per eV and atom at the Fermi level.", "The resistivity times λ is 16.5 × 10⁻¹⁶ Ω m² along c, 16.6 along a and 33.5 along b, with a harmonic mean of 19.9."]}, "run_times": {"this_property": ["r²SCAN single point with band energies, 11 runs (18 atoms, 144 k-points): from 26 s (bands at 42 k-points) to 3.4 min (bands at 615 k-points) on 16 vCPUs (Intel Xeon), summing to 19 min.", "BoltzTraP2, band interpolation and Boltzmann transport, 5 runs (18 atoms, 9 bands): from 2 s (116 irreducible k-points) to 20 s (1,845 irreducible k-points) on 4 vCPUs (AMD EPYC), summing to 32 s.", "Together these used 5.0 vCPU-hours."]}}